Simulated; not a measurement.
{"subject": "a clean grain boundary", "material": "Si (diamond)", "boundary": "Σ33 (225)[1-10] symmetric tilt boundary", "method": "Plane-wave PAW DFT in our DFT code, at 0 K, without vibrations or spin–orbit coupling. The cell is a periodic bicrystal of 296 atoms, with two equivalent boundaries about 18 Å apart. r²SCAN relaxed its atoms (to 0.01 eV/Å, from a shaken start in place of the program's test for saddles) and its third vector, with the other two held at r²SCAN's bulk lattice. The boundary's energy is the bicrystal's excess over the perfect crystal, on the same k-points in the plane. The work of separation is the energy to part one boundary into two faces in the same repeat, so it has no plastic work and no larger reconstruction. The faces are as the cut leaves them, and may keep part of the boundary. r²SCAN relaxed the faces on a coarser mesh, and their energy is on the bicrystal's. The values in HSE06 and PBEsol are single points on r²SCAN's structures, scaled evenly to each method's own bulk volume. The bicrystal's mesh has 3 k-points, a Gaussian smearing of 0.01 eV is extrapolated to none, and the smooth cutoff's middle is 450 eV in r²SCAN, 300 eV in HSE06 and 450 eV in PBEsol. The search for lower electronic states was on for these energies.", "search": "Potentials only proposed the structures. 12,052 trials, many with annealing, varied the grains' slide and the boundary's number of atoms, in repeats of up to 2 coincidence cells. Most ran on Tersoff's and Kumagai's potentials for silicon, scaled to this lattice, and the learned potential PET-MAD ranked the best. The first two searches, which were independent, ended on the same energy. r²SCAN relaxed 2 candidates, and this is the lowest that ended soundly, or the simplest within 0.003 J/m² plus 0.7% of it. The cut is the weakest that the potential found among 146 flat and wavy ones, with the two weakest compared in r²SCAN.", "lab_check": "Our energies of semiconductors' boundaries have no lab check, as we found no usable measurement in Si or Ge.", "our_tests": "These are of samples from all our crystals. Of 62 boundaries searched again, about three times as long and from other seeds, 4 fell by 3 to 5% in energy and no other by over 1%. In 30, grains 1.7 times as thick changed the energy by 1.3% on average (at most 6.5%), and the excess volume by 0.03 Å (10% of its mean). Relaxing 13 again, with no symmetry and the program's own tolerances and test for saddles, left 12 within 0.5%, while one grain of the other transformed. On six, VASP's r²SCAN was within 3% of our DFT code's in the work of separation, and in the energy within 4%, or 0.003 J/m² for a twin of 0.02.", "doubts": ["Its work of separation is an upper bound, as a larger repeat or a further search may find a weaker cut.", "Some of these results are doubtful; see the notes after them."], "geometry": {"relation": "The upper grain is the lower one turned by 180° about the boundary's normal.", "disorientation_deg": 59.0, "lower_grain's_directions": {"x": "[1-10]", "y": "[55-4]"}, "r²SCAN_lattice_constants_A": [5.444, 5.444, 5.444], "in_series": ["symmetric tilt about [1-10], at 59.0° (the tilt angle, which is 0° on (001))"]}, "boundary_energy_J_m2": {"r²SCAN": 0.57, "HSE06": 0.554, "PBEsol": 0.48}, "work_of_separation_J_m2": {"r²SCAN": 2.48, "HSE06": 2.48, "PBEsol": 2.32}, "agreement": "The methods agree on the sign of the boundary's energy, and span 16% of r²SCAN's value. The methods agree on the sign of the work of separation, and span 6% of r²SCAN's value.", "r²SCAN_plain_faces": {"about": "r²SCAN relaxed the perfect crystal's slab, 14 Å thick or more and in its smallest repeat, at the flat cut on this plane that the potential found weakest. Where the grains' planes differ, it's the mean of their two slabs. They weren't rebuilt, and here lie well above the faces that the boundary's own cut leaves. The work to those faces is the work of that cleaving less the boundary's energy.", "work_of_cleaving_the_perfect_crystal_J_m2": 3.41, "work_of_separation_to_those_faces_J_m2": 2.84}, "r²SCAN_form": {"about": "A bond joins atoms within 2.95 Å. An atom is disturbed if its nearest shells, of twelve or more atoms, lie, as a root mean square, over a tenth of the shortest bond from their places in either grain. A hole's radius is the distance from its middle to the nearest nucleus. Counts are for one boundary.", "excess_volume_A3_per_A2": 0.28, "repeat_in_coincidence_cells": 2, "repeat's_area_A2": 170.3, "the_boundary's_plane_is": "no mirror or glide plane", "disturbed_atoms_per_nm2": 47.0, "net_bonds_missing_per_nm2": 0.0, "bonds_cut_in_separation_per_nm2": 7.0, "shortest_distances_A": {"bicrystal": {"Si–Si": 2.3}, "bulk": {"Si–Si": 2.36}}, "roomiest_hole's_radius_A": {"bicrystal": 2.74, "bulk": 2.36}}, "r²SCAN_sites": {"about": "The 12 most disturbed of the boundary's unlike sites, and then the bulk's.", "columns": ["element", "height_over_the_boundary_A", "in_each_repeat", "bonds", "shortest_bond_A", "mean_bond_A", "voronoi_volume_A3"], "rows": [["Si", -0.72, 2, 4, 2.34, 2.39, 22.0], ["Si", 0.76, 2, 4, 2.35, 2.39, 21.9], ["Si", -1.59, 2, 4, 2.35, 2.37, 21.2], ["Si", 1.63, 2, 4, 2.35, 2.37, 21.1], ["Si", 1.12, 2, 4, 2.35, 2.4, 21.6], ["Si", -1.08, 2, 4, 2.35, 2.4, 21.7], ["Si", -0.91, 1, 4, 2.4, 2.43, 22.6], ["Si", 0.95, 1, 4, 2.39, 2.42, 22.6], ["Si", 2.2, 2, 4, 2.33, 2.36, 20.4], ["Si", -2.16, 2, 4, 2.33, 2.36, 20.4], ["Si", 0.98, 1, 4, 2.38, 2.4, 21.8], ["Si", -0.94, 1, 4, 2.37, 2.39, 21.8], ["Si", "bulk", null, 4, 2.36, 2.36, 20.2]]}, "band_edges_eV": {"about": "The bicrystal's levels are of its sampled k-points alone, which can miss their extremes by tenths of an eV, and a level within about 0.05 eV of an edge can't be told from it. The grains' edges are the perfect crystal's, aligned by the potentials at the atoms in their middles, and where the grains differ, the edge nearer to midgap is taken, and their offset alone narrows the cell's gap. A level beyond its edge, or a gap wider than the crystal's, comes from that sampling or the thin grains, and means only that no level was found in the gap there.", "r²SCAN": {"gap": 1.07, "the_perfect_crystal's_gap": 0.8, "highest_filled_level_over_the_valence_edge": -0.16, "lowest_empty_level_over_the_conduction_edge": 0.12}, "HSE06": {"gap": 1.43, "the_perfect_crystal's_gap": 1.14, "highest_filled_level_over_the_valence_edge": -0.15, "lowest_empty_level_over_the_conduction_edge": 0.14}, "PBEsol": {"gap": 0.77, "the_perfect_crystal's_gap": 0.5, "highest_filled_level_over_the_valence_edge": -0.16, "lowest_empty_level_over_the_conduction_edge": 0.11}}, "r²SCAN_other_forms": [{"repeat_in_coincidence_cells": 2, "boundary_energy_J_m2": 0.598, "excess_volume_A3_per_A2": 0.31}], "r²SCAN_structure": {"about": "The relaxed bicrystal, in Cartesian Å. One boundary lies at z = 17.81, and the other at about 0.", "cell": [[7.699, 0.0, 0.0], [3.85, 22.115, 0.0], [0.0, 0.0, 35.625]], "atoms": ["Si 7.41 12.71 0.76", "Si 2.21 12.70 0.76", "Si 6.73 8.94 0.89", "Si 2.89 8.94 0.90", "Si 4.81 15.91 0.95", "Si 8.66 16.14 0.98", "Si 2.22 1.04 1.12", "Si 7.40 1.04 1.12", "Si 6.66 20.86 1.32", "Si 10.66 20.87 1.33", "Si 0.96 5.40 1.46", "Si 4.81 5.42 1.46", "Si 8.66 7.76 1.58", "Si 4.81 7.79 1.62", "Si 6.81 14.80 1.63", "Si 2.81 14.80 1.63", "Si 6.82 10.95 2.20", "Si 2.80 10.95 2.20", "Si 8.66 20.27 2.41", "Si 4.81 20.03 2.46", "Si 8.66 17.90 2.64", "Si 4.81 17.69 2.66", "Si 2.88 4.62 2.66", "Si 6.74 4.62 2.67", "Si 2.82 2.25 3.04", "Si 6.80 2.25 3.05", "Si 4.81 10.87 3.43", "Si 8.66 10.69 3.60", "Si 4.82 8.55 3.81", "Si 8.66 8.41 3.83", "Si 10.56 17.28 3.92", "Si 6.76 17.29 3.92", "Si 6.77 14.95 4.00", "Si 2.86 14.95 4.00", "Si 4.81 1.53 4.14", "Si 0.96 1.55 4.32", "Si 4.81 21.26 4.51", "Si 8.66 21.29 4.52", "Si 2.91 7.79 4.92", "Si 2.90 5.46 4.93", "Si 6.72 5.46 4.94", "Si 6.71 7.80 4.94", "Si 4.81 14.27 5.15", "Si 8.66 14.22 5.18", "Si 4.81 11.94 5.50", "Si 8.66 11.90 5.57", "Si 10.58 20.65 5.72", "Si 6.74 20.66 5.73", "Si 10.58 18.32 6.02", "Si 6.74 18.32 6.02", "Si 0.96 4.82 6.15", "Si 4.81 4.79 6.15", "Si 4.81 2.46 6.34", "Si 0.96 2.49 6.45", "Si 2.91 11.23 6.70", "Si 6.72 11.23 6.71", "Si 2.89 8.88 6.99", "Si 6.73 8.88 7.02", "Si 8.66 17.61 7.18", "Si 4.81 17.62 7.19", "Si 4.81 15.26 7.31", "Si 8.66 15.25 7.32", "Si 6.72 1.83 7.57", "Si 2.91 1.83 7.58", "Si 10.58 21.61 7.85", "Si 6.74 21.62 7.87", "Si 8.68 8.21 8.16", "Si 4.80 8.20 8.16", "Si 8.66 5.86 8.31", "Si 4.81 5.84 8.31", "Si 2.89 14.59 8.50", "Si 6.73 14.58 8.52", "Si 2.90 12.25 8.81", "Si 6.73 12.24 8.82", "Si 4.80 20.93 9.03", "Si 8.67 20.93 9.04", "Si 8.66 18.59 9.34", "Si 4.81 18.59 9.34", "Si 6.74 5.20 9.53", "Si 2.89 5.21 9.54", "Si 6.72 2.85 9.68", "Si 2.90 2.86 9.69", "Si 8.67 11.56 9.98", "Si 4.80 11.56 10.00", "Si 8.69 9.23 10.27", "Si 4.78 9.22 10.27", "Si 6.74 17.92 10.53", "Si 10.59 17.92 10.54", "Si 2.89 15.56 10.65", "Si 6.73 15.56 10.67", "Si 0.96 2.18 10.83", "Si 4.81 2.18 10.86", "Si 4.80 21.95 11.15", "Si 8.67 21.95 11.15", "Si 6.74 8.58 11.38", "Si 2.89 8.59 11.53", "Si 6.74 6.26 11.68", "Si 2.89 6.24 11.72", "Si 8.67 14.85 11.83", "Si 4.80 14.85 11.83", "Si 8.67 12.52 12.12", "Si 4.81 12.52 12.13", "Si 6.73 21.25 12.29", "Si 10.59 21.26 12.34", "Si 6.74 18.93 12.68", "Si 10.59 18.93 12.69", "Si 0.93 3.26 12.91", "Si 8.64 5.60 12.91", "Si 4.83 5.60 12.91", "Si 4.84 3.27 12.93", "Si 6.74 11.88 13.32", "Si 2.88 11.90 13.35", "Si 6.74 9.49 13.52", "Si 2.89 9.54 13.72", "Si 4.81 18.23 13.85", "Si 8.66 18.23 13.85", "Si 8.68 15.89 13.93", "Si 4.79 15.89 13.93", "Si 2.88 2.64 14.00", "Si 6.74 2.53 14.06", "Si 2.89 0.36 14.25", "Si 6.74 0.20 14.43", "Si 4.88 8.81 14.80", "Si 8.59 8.81 14.81", "Si 6.74 15.38 15.14", "Si 8.65 6.44 15.19", "Si 4.82 6.44 15.19", "Si 2.89 15.38 15.25", "Si 6.74 13.08 15.36", "Si 2.88 12.97 15.46", "Si 4.73 0.11 15.65", "Si 1.04 0.11 15.65", "Si 4.88 18.38 16.22", "Si 8.59 18.38 16.22", "Si 2.88 3.29 16.25", "Si 6.74 3.28 16.26", "Si 2.89 5.65 16.39", "Si 6.74 5.65 16.39", "Si 4.88 12.30 16.52", "Si 8.59 12.31 16.53", "Si 5.47 10.01 16.73", "Si 8.00 10.01 16.73", "Si 6.74 17.05 16.87", "Si 10.59 17.24 16.91", "Si 4.81 2.12 16.95", "Si 0.97 2.11 16.96", "Si 7.99 20.47 17.09", "Si 5.48 20.47 17.09", "Si 4.14 9.41 18.57", "Si 9.34 9.41 18.57", "Si 4.81 13.17 18.70", "Si 8.66 13.17 18.71", "Si 6.74 6.20 18.76", "Si 2.89 5.97 18.79", "Si 9.33 21.07 18.93", "Si 4.15 21.07 18.94", "Si 4.89 1.25 19.13", "Si 0.89 1.25 19.14", "Si 10.59 16.72 19.27", "Si 6.74 16.70 19.28", "Si 2.89 14.35 19.39", "Si 6.73 14.33 19.43", "Si 4.73 7.32 19.45", "Si 8.74 7.32 19.45", "Si 4.73 11.16 20.01", "Si 8.74 11.16 20.01", "Si 2.89 1.85 20.22", "Si 6.74 2.08 20.28", "Si 2.89 4.22 20.45", "Si 6.74 4.42 20.47", "Si 8.67 17.49 20.48", "Si 4.81 17.49 20.48", "Si 8.73 19.87 20.86", "Si 4.75 19.86 20.86", "Si 6.74 11.25 21.24", "Si 2.89 11.42 21.41", "Si 6.73 13.57 21.62", "Si 2.89 13.71 21.64", "Si 0.99 4.83 21.73", "Si 4.79 4.83 21.73", "Si 4.78 7.16 21.81", "Si 8.69 7.17 21.82", "Si 6.74 20.59 21.96", "Si 10.59 20.57 22.13", "Si 6.74 0.85 22.33", "Si 2.89 0.82 22.33", "Si 8.64 14.32 22.73", "Si 8.65 16.66 22.75", "Si 4.83 16.65 22.75", "Si 4.83 14.32 22.76", "Si 6.74 7.84 22.96", "Si 2.89 7.90 22.99", "Si 6.73 10.17 23.31", "Si 2.89 10.22 23.38", "Si 0.96 1.46 23.53", "Si 4.81 1.46 23.55", "Si 0.96 3.80 23.83", "Si 4.81 3.79 23.83", "Si 10.59 17.29 23.96", "Si 6.74 17.32 23.96", "Si 6.74 19.65 24.15", "Si 10.59 19.63 24.26", "Si 8.64 10.89 24.51", "Si 4.83 10.89 24.52", "Si 8.66 13.24 24.80", "Si 4.82 13.24 24.83", "Si 2.89 4.51 25.00", "Si 6.74 4.49 25.00", "Si 6.73 6.85 25.12", "Si 2.89 6.87 25.13", "Si 4.83 20.28 25.38", "Si 8.64 20.28 25.40", "Si 0.96 0.50 25.67", "Si 4.81 0.50 25.69", "Si 2.87 13.90 25.98", "Si 6.75 13.92 25.98", "Si 2.89 16.26 26.13", "Si 6.74 16.27 26.13", "Si 8.66 7.53 26.32", "Si 4.82 7.53 26.33", "Si 8.65 9.87 26.62", "Si 4.82 9.87 26.64", "Si 6.75 1.18 26.85", "Si 2.88 1.19 26.85", "Si 2.89 3.53 27.15", "Si 6.74 3.52 27.15", "Si 4.81 16.91 27.34", "Si 8.66 16.90 27.36", "Si 4.83 19.26 27.49", "Si 8.65 19.26 27.51", "Si 2.88 10.55 27.79", "Si 6.75 10.56 27.81", "Si 2.86 12.88 28.09", "Si 6.77 12.89 28.09", "Si 4.81 4.20 28.34", "Si 0.96 4.20 28.35", "Si 8.66 6.56 28.47", "Si 4.82 6.55 28.49", "Si 10.59 19.93 28.65", "Si 6.73 19.93 28.67", "Si 6.75 0.17 28.96", "Si 2.88 0.17 28.96", "Si 4.81 13.53 29.20", "Si 8.66 13.53 29.34", "Si 4.81 15.85 29.50", "Si 8.66 15.87 29.53", "Si 2.88 7.26 29.64", "Si 6.75 7.26 29.64", "Si 2.88 9.59 29.93", "Si 6.74 9.60 29.94", "Si 4.81 0.86 30.10", "Si 0.96 0.86 30.16", "Si 4.81 3.19 30.49", "Si 0.96 3.18 30.50", "Si 10.61 18.85 30.72", "Si 2.91 16.52 30.73", "Si 6.72 16.51 30.73", "Si 6.71 18.85 30.74", "Si 4.81 10.23 31.13", "Si 8.67 10.21 31.16", "Si 4.81 12.62 31.33", "Si 8.66 12.57 31.53", "Si 6.74 3.89 31.66", "Si 2.89 3.89 31.66", "Si 2.86 6.22 31.74", "Si 6.76 6.22 31.74", "Si 8.67 19.47 31.82", "Si 4.81 19.59 31.87", "Si 8.66 21.76 32.06", "Si 4.81 21.92 32.24", "Si 6.67 13.31 32.62", "Si 2.96 13.31 32.62", "Si 4.81 6.73 32.95", "Si 2.90 15.68 33.00", "Si 6.73 15.68 33.00", "Si 8.66 6.74 33.07", "Si 4.81 9.04 33.17", "Si 8.66 9.15 33.28", "Si 6.82 22.01 33.46", "Si 10.51 22.01 33.47", "Si 6.67 3.74 34.03", "Si 2.95 3.74 34.03", "Si 8.66 18.82 34.06", "Si 4.81 18.84 34.07", "Si 8.66 16.46 34.20", "Si 4.81 16.47 34.21", "Si 6.67 9.81 34.34", "Si 2.96 9.81 34.34", "Si 6.08 12.10 34.54", "Si 3.55 12.10 34.54", "Si 4.81 5.07 34.68", "Si 0.96 4.88 34.72", "Si 6.74 20.00 34.77", "Si 10.58 20.00 34.77", "Si 3.56 1.65 34.90", "Si 6.06 1.65 34.91"]}, "notes_on_the_results": {"doubts": ["Few or none of the search's random starts led straight to this form, so a lower one may well exist."]}, "run_times": ["search for the boundary's low forms, on Tersoff's potential for silicon (in LAMMPS) and the learned potential PET-MAD, 2 runs: 2,414 to 3,215 s each on 16 vCPUs (AMD EPYC, Intel Xeon).", "search for the boundary's low forms, on Kumagai's potential for silicon (in LAMMPS) and the learned potential PET-MAD, 2 runs: 2,433 to 3,226 s each on 16 vCPUs (AMD EPYC).", "r²SCAN relaxation of the bulk, in our DFT code (2 atoms): 4 s on 16 vCPUs (AMD EPYC).", "r²SCAN relaxation of one form of the boundary, with single points of it and of the perfect crystal, in our DFT code, 2 runs (296 atoms): 15 to 18 s each on one H100.", "r²SCAN single points of the bicrystal and the perfect crystal, in our DFT code, 2 runs (296 atoms): 21 to 26 s each on one H100.", "search for the weakest cut, on the learned potential PET-MAD (296 atoms): 342 s on 16 vCPUs (AMD EPYC 9755).", "r²SCAN relaxation and single point of the cleaved cell, in our DFT code, 3 runs (296 atoms): 67 to 131 s each on one H100.", "search for the weakest cut, by annealing on broken bonds and then on the learned potential PET-MAD (296 atoms): 696 s on 16 vCPUs (AMD EPYC 9755).", "HSE06 relaxation of the bulk, in our DFT code (2 atoms): 17 s on 16 vCPUs (AMD EPYC).", "HSE06 single points of the bicrystal and the perfect crystal, in our DFT code (296 atoms): 52 s on one H100.", "HSE06 single point of the cleaved cell, in our DFT code (296 atoms): 73 s on one H100.", "PBEsol relaxation of the bulk, in our DFT code (2 atoms): 4 s on 16 vCPUs (AMD EPYC).", "PBEsol single points of the bicrystal and the perfect crystal, in our DFT code (296 atoms): 16 s on one H100.", "PBEsol single point of the cleaved cell, in our DFT code (296 atoms): 17 s on one H100.", "search for the perfect crystal's weakest flat cut, on the learned potential PET-MAD (60 atoms): 37 s on 8 vCPUs (AMD EPYC).", "r²SCAN relaxation and single point of the cleaved cell, in our DFT code (60 atoms): 177 s on 16 vCPUs (Intel Xeon)."]}